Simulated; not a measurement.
{"formula": "FrKI2", "space_group": "R-3m", "property": "effective masses", "method": {"name": "r²SCAN+rVV10 without spin–orbit coupling or phonons, as the bare bands' conductivity masses, averaged over each edge's carriers at 300 K", "program": "The DFT code and BoltzTraP2 26.3.1", "known_error": "In our tests against HSE06 with spin–orbit coupling, r²SCAN's mean masses were 8% off for the electrons of 12 semiconductors and 13% off for the holes of nine, which were mostly too light."}, "notes": ["A carrier's mass is the harmonic mean over directions.", "The distance to the next band is the least at one k-point, among the states within 0.1 eV of the edge.", "Spin–orbit coupling on its heavy atoms can change the masses markedly.", "The remaining notes are on the crystal's structure and ground state.", "Nearly all the compounds of Fr from which the hull is built are copies of like elements' compounds, so a missing competing phase is likelier than usual.", "The gap of a halide in r²SCAN+rVV10 is typically 25 to 35% too narrow, by our tests.", "With spin–orbit coupling a gap in r²SCAN+rVV10 is usually too narrow, so it needn't be nearer the real one than the gap without."], "structure": {"cell": {"a": 5.177, "c": 26.215}, "sites": [["Fr", "3a", 0, 0, 0], ["K", "3b", 0, 0, 0.5], ["I", "6c", 0, 0, 0.2393]], "relaxed_in": "r²SCAN+rVV10", "starting_structure": "a guess, made by putting other elements into another crystal's structure, with its cell estimated from like compounds, by learned potentials and a fit to DFT's volumes"}, "values": {"electron_mass_mₑ": 0.34, "electron_masses_by_direction_mₑ": {"in the ab plane": 0.34, "along c": 0.33}, "electron_density_of_states_mass_mₑ": 0.33, "effective_density_of_conduction_states_at_300_K_per_cm3": 4.8e+18, "conduction_bottom_at": "Γ", "distance_to_the_next_conduction_band_eV": 1.62, "hole_mass_mₑ": 2.7, "hole_masses_by_direction_mₑ": {"in the ab plane": 2.7, "along c": 2.5}, "hole_density_of_states_mass_mₑ": 3.6, "effective_density_of_valence_states_at_300_K_per_cm3": 1.7e+20, "valence_top_at": "Γ", "distance_to_the_next_valence_band_eV": 0.0}, "ground_state": {"method": "r²SCAN+rVV10", "program": "dft", "energy_above_hull_meV_per_atom": 38, "magnetic_order": "none"}, "run_times": {"this_property": ["r²SCAN+rVV10 single point with band energies, 2 runs (4 atoms, 49 k-points): 20 s (bands at 35 k-points) and 26 s (bands at 38 k-points) on 4 vCPUs (Intel Xeon).", "r²SCAN+rVV10 single point with band energies, 4 runs (4 atoms, 49 k-points): from 6 s to 18 s (both of those: bands at 320 k-points) on 16 vCPUs, summing to 50 s.", "BoltzTraP2, band interpolation and Boltzmann transport (4 atoms, 6 bands, 445 irreducible k-points): 14 s on 4 vCPUs (Intel Xeon).", "Together these used 17 vCPU-minutes."]}}